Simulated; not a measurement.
{"formula": "LaScPd2Sn2", "space_group": "P-3m1", "property": "orbital make-up of the electronic states", "method": {"name": "r²SCAN, with Löwdin's projections of the states", "program": "our DFT code", "known_error": "In our tests on 61 crystals, our DFT code and VASP agreed within 0.05 eV on a centre and 1 point on a share nine times in ten, but another choice of orbitals often changes a share by 10 to 60% of itself, and typically moves a centre by 0.1 eV, or by 0.3 for an early metal's d and 0.7 for a metal's p."}, "notes": ["Our DFT code projects the states on free atoms' orbitals, made orthogonal by Löwdin's method, and our own script averages over energy, so counts and shares are approximate.", "A shell's centre is the mean energy of the middle 80% of its filled states, over all its element's atoms, and its marks are the means around their 10% and 90% points. Its count includes its share of the bonds, so a formally empty shell has one too.", "Energies are from the Fermi level, and states are counted down to −12 eV, or −17 for La 5d, Sc 3d, Sn 5s and Sn 5p. A shell may have gaps between its marks, so its centre is a mean and needn't be a level. Weight in a distant band can pull a mark far out, and the centre too.", "Densities of states are of both spins, and are converged to about 5%, except beside narrow peaks and in dips. Those at the Fermi level are averaged over about 0.1 eV, so beside a steep edge they take in its tail.", "The rest of the states lies in shells that aren't named, such as most elements' outer s, or in no orbital, as between the atoms. Most metals' empty p shells aren't projected on, so their neighbours' counts and shares take in part of that weight.", "The d shells of La and Sc are wide enough to take in part of the neighbours' states, so their weight in the filled states and at the Fermi level can be too high.", "The f shell of La is empty in the free atom, so its count is mixed in from other states, and its weight in the filled states and at the Fermi level depends much on the projection.", "These states are calculated without spin–orbit coupling, which would split Sn 5p."], "values": {"filled_shells": {"La 5d": {"electrons_per_atom": 2.0, "centre_eV": -2.0, "lower_mark_eV": -6.1, "upper_mark_eV": -0.3}, "La 4f": {"electrons_per_atom": 0.1, "centre_eV": -1.37, "lower_mark_eV": -4.2, "upper_mark_eV": -0.2}, "Sc 3d": {"electrons_per_atom": 1.7, "centre_eV": -2.05, "lower_mark_eV": -5.7, "upper_mark_eV": -0.3}, "Pd 4d": {"electrons_per_atom": 9.3, "centre_eV": -3.28, "lower_mark_eV": -4.3, "upper_mark_eV": -2.0}, "Sn 5s": {"electrons_per_atom": 1.4, "centre_eV": -7.63, "lower_mark_eV": -8.7, "upper_mark_eV": -3.3}, "Sn 5p": {"electrons_per_atom": 3.0, "centre_eV": -2.41, "lower_mark_eV": -4.6, "upper_mark_eV": -0.5}}, "states_at_the_fermi_level_per_eV_per_atom": 0.35, "mean_states_per_eV_per_atom_in_ranges_from_the_fermi_level": {"−1.5 to 0 eV": 0.62, "−0.3 to 0 eV": 0.41, "0 to 0.3 eV": 0.36, "0 to 1.5 eV": 0.51}, "shares_at_the_fermi_level_percent": {"Sn 5p": 31, "La 5d": 26, "Sc 3d": 18, "Pd 4d": 16, "La 4f": 3, "Sn 5s": 1, "the rest": 5}, "states_at_the_fermi_level_per_eV_per_atom_of_its_element": {"La 5d": 0.56, "La 4f": 0.067, "Sc 3d": 0.38, "Pd 4d": 0.17, "Sn 5s": 0.011, "Sn 5p": 0.33}}, "structure": {"cell": {"a": 4.616, "c": 7.366}, "sites": [["La", "1a", 0, 0, 0], ["Sc", "1b", 0, 0, 0.5], ["Pd", "2d", "1/3", "2/3", 0.3253], ["Sn", "2d", "1/3", "2/3", 0.7174]], "relaxed_in": "r²SCAN", "starting_structure": "a guess, made by putting other elements into a known structure and scaling its cell"}, "ground_state": {"method": "r²SCAN", "program": "our DFT code", "energy_above_hull_meV_per_atom": 0, "magnetic_order": "none"}, "notes_on_the_results": {"notes": ["Within 1.5 eV of the Fermi level the density of states, per eV and atom and averaged over about 0.1 eV, is highest (0.91) at −0.60 eV. It stays above half of that from −1.18 to −0.23 eV. Within 1.5 eV of the Fermi level it is lowest (0.35) at the Fermi level."]}, "run_times": {"this_property": ["Our DFT code, r²SCAN single point with density of states (6 atoms, 405 k-points, 2,601-point k-mesh for the density of states): 14 s on 16 vCPUs (AMD EPYC)."]}}